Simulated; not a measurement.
{"series": "Ordered monolayers: R = 1H,1H,2H,2H-perfluorodecyl; bare rutile GeO₂(110); 2.80 molecules per nm²", "what_changes": "the head", "about": "These values are gathered from the members' own records, and the series may have further members that aren't given here. A pair of members is compared in the methods that have both. The methods disagree on it if two put it in opposite orders, each by more than any stated margin, and it's otherwise too close to tell if one is within that margin. Signs are counted likewise. A percentage is null where the mean size is within the margin. Agreement between methods doesn't show that they're right.", "quantities": [{"quantity": "the energy of the equation, per molecule, in eV", "methods_and_checks": ["Plane-wave PAW DFT in VASP 6.6.1, at 0 K with no vibrations. rev-vdW-DF2 relaxed the structures, and r²SCAN+rVV10, optB88-vdW and BEEF-vdW are single points on those. These calculations missed our marks against measured monolayers, as their changes of work function are off by 69 to 87%, mostly too negative, and their energies are unchecked. A second, harder search of 55 random layers found a packing over 0.1 eV lower for 3 of them, by up to 0.3 eV (16%). It moved their changes of work function, which depend strongly on the packing, by about 0.14 eV (12%) on average, and by up to 1.6 eV."], "members": [{"member": "R–COOH → RCOO* + H*", "rev-vdW-DF2": -2.75, "r²SCAN+rVV10": -3.3, "optB88-vdW": -3.35, "BEEF-vdW": -2.49}, {"member": "R–NH₂ → RNH₂*", "rev-vdW-DF2": -2.47, "r²SCAN+rVV10": -2.8, "optB88-vdW": -3.01, "BEEF-vdW": -2.25}, {"member": "R–OH → RO* + H*", "rev-vdW-DF2": -2.11, "r²SCAN+rVV10": -2.46, "optB88-vdW": -2.64, "BEEF-vdW": -1.92}, {"member": "R–PO(OH)₂ → RPO₃H* + H*", "rev-vdW-DF2": -3.6, "r²SCAN+rVV10": -4.2, "optB88-vdW": -4.16, "BEEF-vdW": -3.05}, {"member": "R–SH → RS* + H*", "rev-vdW-DF2": -2.18, "r²SCAN+rVV10": -2.45, "optB88-vdW": -2.67, "BEEF-vdW": -2.03}, {"member": "R–SO₃H → RSO₃* + H*", "rev-vdW-DF2": -2.96, "r²SCAN+rVV10": -3.55, "optB88-vdW": -3.57, "BEEF-vdW": -2.67}], "agreement": {"margin": 0.1, "all methods": {"on_each_member's_sign": {"agree": 6, "disagree": 0}, "on_each_pair's_order": {"agree": 14, "disagree": 0, "too_close_to_tell": 1}}, "r²SCAN+rVV10 against rev-vdW-DF2": {"on_each_member's_sign": {"agree": 6, "disagree": 0}, "on_each_pair's_order": {"agree": 14, "disagree": 0, "too_close_to_tell": 1}, "mean_difference": -0.448, "mean_absolute_difference_as_percent_of_the_mean_size": 16.7, "mean_absolute_difference_in_changes_between_members_as_percent_of_their_mean_size": 26.1}, "optB88-vdW against rev-vdW-DF2": {"on_each_member's_sign": {"agree": 6, "disagree": 0}, "on_each_pair's_order": {"agree": 14, "disagree": 0, "too_close_to_tell": 1}, "mean_difference": -0.555, "mean_absolute_difference_as_percent_of_the_mean_size": 20.7, "mean_absolute_difference_in_changes_between_members_as_percent_of_their_mean_size": 8.2}, "BEEF-vdW against rev-vdW-DF2": {"on_each_member's_sign": {"agree": 6, "disagree": 0}, "on_each_pair's_order": {"agree": 14, "disagree": 0, "too_close_to_tell": 1}, "mean_difference": 0.277, "mean_absolute_difference_as_percent_of_the_mean_size": 10.3, "mean_absolute_difference_in_changes_between_members_as_percent_of_their_mean_size": 23.2}}}, {"quantity": "the change of work function, in eV", "methods_and_checks": ["Plane-wave PAW DFT in VASP 6.6.1, at 0 K with no vibrations. rev-vdW-DF2 relaxed the structures, and r²SCAN+rVV10, optB88-vdW and BEEF-vdW are single points on those. These calculations missed our marks against measured monolayers, as their changes of work function are off by 69 to 87%, mostly too negative, and their energies are unchecked. A second, harder search of 55 random layers found a packing over 0.1 eV lower for 3 of them, by up to 0.3 eV (16%). It moved their changes of work function, which depend strongly on the packing, by about 0.14 eV (12%) on average, and by up to 1.6 eV."], "members": [{"member": "R–COOH → RCOO* + H*", "rev-vdW-DF2": -1.19, "r²SCAN+rVV10": -1.25, "optB88-vdW": -1.18, "BEEF-vdW": -1.13}, {"member": "R–NH₂ → RNH₂*", "rev-vdW-DF2": -1.38, "r²SCAN+rVV10": -1.42, "optB88-vdW": -1.38, "BEEF-vdW": -1.37}, {"member": "R–OH → RO* + H*", "rev-vdW-DF2": -0.1, "r²SCAN+rVV10": -0.11, "optB88-vdW": -0.09, "BEEF-vdW": -0.04}, {"member": "R–PO(OH)₂ → RPO₃H* + H*", "rev-vdW-DF2": -0.93, "r²SCAN+rVV10": -0.97, "optB88-vdW": -0.92, "BEEF-vdW": -0.87}, {"member": "R–SH → RS* + H*", "rev-vdW-DF2": -0.75, "r²SCAN+rVV10": -0.75, "optB88-vdW": -0.74, "BEEF-vdW": -0.69}, {"member": "R–SO₃H → RSO₃* + H*", "rev-vdW-DF2": -0.98, "r²SCAN+rVV10": -1.02, "optB88-vdW": -0.97, "BEEF-vdW": -0.91}], "agreement": {"margin": 0.3, "all methods": {"on_each_member's_sign": {"agree": 5, "disagree": 0, "too_close_to_tell": 1}, "on_each_pair's_order": {"agree": 9, "disagree": 0, "too_close_to_tell": 6}}, "r²SCAN+rVV10 against rev-vdW-DF2": {"on_each_member's_sign": {"agree": 5, "disagree": 0, "too_close_to_tell": 1}, "on_each_pair's_order": {"agree": 9, "disagree": 0, "too_close_to_tell": 6}, "mean_difference": -0.0317, "mean_absolute_difference_as_percent_of_the_mean_size": 3.6, "mean_absolute_difference_in_changes_between_members_as_percent_of_their_mean_size": 5.0}, "optB88-vdW against rev-vdW-DF2": {"on_each_member's_sign": {"agree": 5, "disagree": 0, "too_close_to_tell": 1}, "on_each_pair's_order": {"agree": 9, "disagree": 0, "too_close_to_tell": 6}, "mean_difference": 0.00833, "mean_absolute_difference_as_percent_of_the_mean_size": 0.9, "mean_absolute_difference_in_changes_between_members_as_percent_of_their_mean_size": 0.6}, "BEEF-vdW against rev-vdW-DF2": {"on_each_member's_sign": {"agree": 5, "disagree": 0, "too_close_to_tell": 1}, "on_each_pair's_order": {"agree": 9, "disagree": 0, "too_close_to_tell": 6}, "mean_difference": 0.0533, "mean_absolute_difference_as_percent_of_the_mean_size": 6.0, "mean_absolute_difference_in_changes_between_members_as_percent_of_their_mean_size": 3.9}}}]}